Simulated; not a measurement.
{"property": "how strain changes a point defect's energies", "host": "wurtzite AlN", "formula": "AlN", "defect": "Mn on a site of Al", "symbol": "Mn_Al", "method": "Plane-wave PAW DFT, in a supercell of 300 sites with one k-point at Γ, Gaussian smearing of 0.01 eV and no symmetry, at 0 K and without vibrations, dispersion or spin–orbit coupling. Each charge starts from its own lowest site, structure and spin, which a search of many sites, rebonded shapes and random moves had found in r²SCAN and HSE06, without strain and with an older build. HSE06 relaxed the atoms to 0.005 eV/Å without strain, and to 0.01 at each strain of the series. DD-r²SCAN and r²SCAN each moved the atoms again, without strain. Each method has its own lattice and elastic constants, and its cutoff's middle is 510 eV in HSE06, 570 eV in DD-r²SCAN and 570 eV in r²SCAN. DD-r²SCAN is a dielectric-dependent global hybrid on r²SCAN, whose 23.6% of exact exchange is the inverse of r²SCAN's optical permittivity. G₀W₀ gives only the slope of the host's gap, on r²SCAN's orbitals and lattice and among 6×6×2 k-points, and warned that its gap or screening isn't converged. Each relaxed cell was searched for lower electronic states, with an open shell's net spin held. A strained one starts from the unstrained structure and magnetic order, so another form may come lower under strain. Dipoles come from the stress less the perfect supercell's, averaged over the defect's own symmetry. Charged formation energies have Kumagai and Oba's correction, with r²SCAN's static permittivity and its slope in the strain. Their dipoles take the band edge's own slope, in place of the program's estimated offset.", "known_error": "Against measurements, and as a share of their mean size, HSE06 missed the volumes of 12 dopants in Si, Ge, GaAs and diamond by 20% on average, the pressure shifts of 16 levels in Si, Ge, GaAs and InP by 19%, and the traceless dipoles of 6 defects in Si and diamond by 26%, with every clear sign right. Most of those levels' shifts are largely the band's own. No other host was checked, and so no oxide or nitride.", "definitions": "Strain and stress are positive in tension. The conventional cell's a lies along x and its b in the plane of x and y, and tensors are listed as xx, yy, zz, yz, xz and xy. The elastic dipole is minus the formation energy's slope in the strain, with the atoms' chemical potentials fixed. The relaxation volume is that energy's slope in the pressure, where 1 Å³ is 6.24 meV/GPa. It's the crystal's change of volume at a fixed number of sites. An atom's listed neighbours are only its nearest, and may leave out bonds that are over about a tenth longer. A charged defect's values depend on where its electrons go, and have the Fermi level tied to the valence band's top unless they name the conduction band. Where a strain splits either edge, dipoles and slopes take its mean, while the series takes the highest valence state and the lowest conduction one. Under biaxial strain the crystal is a film on the named plane with a free face, and under uniaxial stress a bar along the named direction with free sides, both by linear elasticity. Slopes are for the printed orientation under each equivalent plane or direction. The series takes at each sign the one that lowers the energy most, as if the defect could turn. Each charge is oriented and turned by itself, so the difference of two charges' printed slopes needn't be a level's. The values hold only for the printed form and its copies under the host's symmetry. Any form on an unlike site or along an unlike bond (basal instead of along c, or the reverse) wasn't strained, though it can lie close in energy and have slopes of the other sign.", "notes": ["By the search it can also take the charge +2, at which it wasn't strained."], "host_crystal": {"space_group": "P6_3mc", "a_b_c_Å": {"HSE06": [3.105, 3.105, 4.968], "DD-r²SCAN": [3.094, 3.094, 4.951], "r²SCAN": [3.107, 3.107, 4.979]}, "volume_per_atom_Å3": {"HSE06": 10.37, "DD-r²SCAN": 10.26, "r²SCAN": 10.41}, "bulk_modulus_GPa": {"HSE06": 212, "DD-r²SCAN": 220, "r²SCAN": 210}, "elastic_constants_in_HSE06_GPa": {"C11": 406, "C12": 140, "C13": 110, "C33": 381, "C44": 123, "C66": 133}, "band_gap_eV": {"HSE06": 5.62, "DD-r²SCAN": 6.79, "r²SCAN": 4.91}, "gap_under_pressure_meV_per_GPa": {"HSE06": 43.7, "DD-r²SCAN": 43.8, "r²SCAN": 42.1, "G₀W₀": 47.5}, "dipole_to_add_per_unit_charge_for_the_conduction_band_in_HSE06_eV": [12.2, 12.2, 4.4, 0.0, 0.0, 0.0]}, "states": [{"charge": 1, "net_spin_μB": 3, "structure_in_HSE06": {"point_group_within_0.04_Å": "1", "in_words": "One Mn has 4 N at 1.86 to 1.90 Å, and lies on a site of Al, which in the perfect crystal has 4 neighbours at a mean 1.89 Å. The largest moments, in μB, are 2.88 on Mn.", "nearest_atoms_Å": ["Mn 0.00 0.00 0.00", "N -1.54 -0.90 -0.53", "N -0.01 -0.01 1.87", "N 1.53 -0.97 -0.52", "N -0.06 1.82 -0.52"]}, "Bader_charges_and_volumes_in_HSE06": "Mn +1.66 e and 8.5 Å³; the perfect host's Al +2.48 e and 3.7 Å³; the perfect host's N -2.48 e and 17.0 Å³", "elastic_dipole_eV": {"HSE06": [-2.7, 1.1, 3.8, 0.1, 0.2, -2.4], "DD-r²SCAN": [-3.3, 2.4, 4.1, -0.2, 0.0, 0.0], "r²SCAN": [-2.1, 0.8, 4.1, 0.1, 0.2, -2.6]}, "relaxation_volume_Å3": {"HSE06": 0.7, "DD-r²SCAN": 0.9, "r²SCAN": 0.9}, "relaxation_volume_with_the_Fermi_level_at_the_conduction_band_Å3": {"HSE06": 7.7, "DD-r²SCAN": 7.9, "r²SCAN": 7.6}, "slopes_of_the_formation_energy": {"meV_per_%_of_biaxial_strain": {"(0 0 1)": {"HSE06": 38, "DD-r²SCAN": 32, "r²SCAN": 36}}, "meV_per_%_of_strain_under_uniaxial_stress": {"[1 0 0]": {"HSE06": 38, "DD-r²SCAN": 48, "r²SCAN": 32}, "[1 1 0]": {"HSE06": 27, "DD-r²SCAN": -7, "r²SCAN": 32}, "[0 1 0]": {"HSE06": -25, "DD-r²SCAN": -7, "r²SCAN": -25}}}}, {"charge": 0, "net_spin_μB": 4, "structure_in_HSE06": {"point_group_within_0.04_Å": "3m", "in_words": "One Mn has 4 N at 1.91 to 1.98 Å, and lies on a site of Al, which in the perfect crystal has 4 neighbours at a mean 1.89 Å. The largest moments, in μB, are 3.61 on Mn.", "nearest_atoms_Å": ["Mn 0.00 0.00 0.00", "N 0.00 0.00 1.91", "N 1.65 -0.95 -0.57", "N -1.65 -0.95 -0.57", "N 0.00 1.90 -0.57"]}, "Bader_charges_and_volumes_in_HSE06": "Mn +1.56 e and 9.3 Å³", "elastic_dipole_eV": {"HSE06": [6.2, 6.2, -0.4, 0.0, 0.0, 0.0], "DD-r²SCAN": [6.7, 6.7, -0.2, 0.0, 0.0, 0.0], "r²SCAN": [5.9, 5.9, -0.5, 0.0, 0.0, 0.0]}, "relaxation_volume_Å3": {"HSE06": 2.8, "DD-r²SCAN": 3.0, "r²SCAN": 2.7}, "slopes_of_the_formation_energy": {"meV_per_%_of_biaxial_strain": {"(0 0 1)": {"HSE06": -125, "DD-r²SCAN": -135, "r²SCAN": -120}}, "meV_per_%_of_strain_under_uniaxial_stress": {"[1 0 0], [1 1 0], [0 1 0]": {"HSE06": -45, "DD-r²SCAN": -48, "r²SCAN": -43}}}}, {"charge": -1, "net_spin_μB": 5, "structure_in_HSE06": {"point_group_within_0.04_Å": "3m", "in_words": "One Mn has 4 N at 2.06 to 2.08 Å, and lies on a site of Al, which in the perfect crystal has 4 neighbours at a mean 1.89 Å. The largest moments, in μB, are 4.35 on Mn.", "nearest_atoms_Å": ["Mn 0.00 0.00 0.00", "N 1.69 -0.98 -0.65", "N -1.69 -0.98 -0.65", "N 0.00 1.95 -0.65", "N 0.00 0.00 2.08"]}, "Bader_charges_and_volumes_in_HSE06": "Mn +1.31 e and 10.6 Å³", "elastic_dipole_eV": {"HSE06": [12.0, 12.0, 2.3, 0.0, 0.0, 0.0], "DD-r²SCAN": [12.7, 12.7, 2.7, 0.0, 0.0, 0.0], "r²SCAN": [11.2, 11.2, 1.8, 0.0, 0.0, 0.0]}, "relaxation_volume_Å3": {"HSE06": 6.3, "DD-r²SCAN": 6.5, "r²SCAN": 5.9}, "relaxation_volume_with_the_Fermi_level_at_the_conduction_band_Å3": {"HSE06": -0.7, "DD-r²SCAN": -0.5, "r²SCAN": -0.9}, "slopes_of_the_formation_energy": {"meV_per_%_of_biaxial_strain": {"(0 0 1)": {"HSE06": -226, "DD-r²SCAN": -240, "r²SCAN": -214}}, "meV_per_%_of_strain_under_uniaxial_stress": {"[1 0 0], [1 1 0], [0 1 0]": {"HSE06": -80, "DD-r²SCAN": -85, "r²SCAN": -76}}}}], "levels": [{"transition": "(+1/0)", "above_the_valence_band_eV": {"HSE06": 1.32, "DD-r²SCAN": 1.65, "r²SCAN": 1.22}, "growth_of_its_distance_from_the_valence_band_meV_per_GPa": {"HSE06": 13, "DD-r²SCAN": 13, "r²SCAN": 11}, "growth_of_its_distance_from_the_conduction_band_meV_per_GPa": {"HSE06": 31, "DD-r²SCAN": 31, "r²SCAN": 31}}, {"transition": "(0/-1)", "above_the_valence_band_eV": {"HSE06": 2.32, "DD-r²SCAN": 2.7, "r²SCAN": 2.09}, "growth_of_its_distance_from_the_valence_band_meV_per_GPa": {"HSE06": 22, "DD-r²SCAN": 22, "r²SCAN": 20}, "growth_of_its_distance_from_the_conduction_band_meV_per_GPa": {"HSE06": 22, "DD-r²SCAN": 22, "r²SCAN": 22}}], "agreement_of_the_methods": "Each of the defect's volumes and slopes has 3 methods. Of the 17 that aren't close to zero, they differ on the sign of 1 (the uniaxial slope for the charge +1 on [1 1 0]), and their range is a median 11% of the largest size. They agree on the order of the charges' volumes.", "series_in_HSE06": {"hydrostatic_pressure": {"volume_change_%": [-1.5, 0.0, 1.5], "pressure_GPa": [3.27, 0.0, -3.08], "band_gap_eV": [5.761, 5.623, 5.485], "charge_+1": {"change_in_formation_energy_meV": [15, 0, -15], "the_same_at_the_conduction_band_meV": [153, 0, -152], "mean_distance_from_Mn_to_its_4_nearest_N_Å": [1.871, 1.879, 1.888]}, "charge_0": {"change_in_formation_energy_meV": [56, 0, -55], "mean_distance_from_Mn_to_its_4_nearest_N_Å": [1.955, 1.965, 1.975]}, "charge_-1": {"change_in_formation_energy_meV": [124, 0, -124], "mean_distance_from_Mn_to_its_4_nearest_N_Å": [2.05, 2.061, 2.073]}, "(+1/0)_above_the_valence_band_eV": [1.365, 1.325, 1.284], "(0/-1)_above_the_valence_band_eV": [2.384, 2.316, 2.247]}, "biaxial_strain_on_(0 0 1)": {"strain_%": [-2.0, -1.0, 0.0, 1.0, 2.0], "stress_GPa": [-10.51, -5.05, 0.0, 4.65, 8.92], "volume_change_per_unit_strain": 1.42, "band_gap_eV": [6.014, 5.84, 5.623, 5.405, 5.189], "rise_of_the_valence_top_beyond_its_mean_slope_meV": [28, -2, 0, -4, -15], "charge_+1": {"change_in_formation_energy_meV": [-60, -43, 0, 30, 48], "the_same_at_the_conduction_band_meV": [331, 175, 0, -187, -386], "mean_distance_from_Mn_to_its_4_nearest_N_Å": [1.86, 1.87, 1.879, 1.889, 1.9]}, "charge_0": {"change_in_formation_energy_meV": [238, 122, 0, -128, -262], "mean_distance_from_Mn_to_its_4_nearest_N_Å": [1.942, 1.953, 1.965, 1.977, 1.989]}, "charge_-1": {"change_in_formation_energy_meV": [407, 224, 0, -225, -449], "mean_distance_from_Mn_to_its_4_nearest_N_Å": [2.036, 2.049, 2.061, 2.075, 2.088]}, "(+1/0)_above_the_valence_band_eV": [1.622, 1.49, 1.325, 1.166, 1.015], "(0/-1)_above_the_valence_band_eV": [2.486, 2.418, 2.316, 2.219, 2.129]}, "uniaxial_stress_along_[1 0 0]_unless_another_is_named": {"strain_%": [-1.0, 0.0, 1.0], "stress_GPa": [-3.53, 0.0, 3.35], "volume_change_per_unit_strain": 0.51, "band_gap_eV": [5.698, 5.623, 5.544], "charge_+1": {"direction": ["[1 0 0]", null, "[0 1 0]"], "change_in_formation_energy_meV": [-52, 0, -28], "the_same_at_the_conduction_band_meV": [23, 0, -106], "mean_distance_from_Mn_to_its_4_nearest_N_Å": [1.876, 1.879, 1.883]}, "charge_0": {"change_in_formation_energy_meV": [42, 0, -47], "mean_distance_from_Mn_to_its_4_nearest_N_Å": [1.961, 1.965, 1.969]}, "charge_-1": {"change_in_formation_energy_meV": [78, 0, -82], "mean_distance_from_Mn_to_its_4_nearest_N_Å": [2.057, 2.061, 2.066]}, "(+1/0)_above_the_valence_band_eV": [1.419, 1.325, 1.305], "(0/-1)_above_the_valence_band_eV": [2.352, 2.316, 2.282]}}, "run_times": ["HSE06 relaxation and search for lower states of the perfect supercell, in the DFT code (300 atoms): 30 s on one H100.", "HSE06 relaxation and search for lower states, in the DFT code, 2 runs (300 atoms): 36 to 49 s each on one H200.", "HSE06 relaxations and searches for lower states under strain of the perfect supercell, in the DFT code, 4 runs (300 atoms): 50 to 97 s each on one H200.", "HSE06 relaxations and searches for lower states under strain, in the DFT code, 3 runs (300 atoms): 191 to 286 s each on one H200.", "HSE06 relaxation and search for lower states, in the DFT code (300 atoms): 42 s on one H100.", "DD-r²SCAN relaxation and search for lower states of the perfect supercell, in the DFT code (300 atoms): 43 s on one H200.", "DD-r²SCAN relaxation and search for lower states, in the DFT code, 2 runs (300 atoms): 49 to 112 s each on one H200.", "DD-r²SCAN relaxation and search for lower states, in the DFT code (300 atoms): 49 s on one H100.", "r²SCAN relaxation and search for lower states of the perfect supercell, in the DFT code (300 atoms): 66 s on 16 vCPUs (AMD EPYC).", "r²SCAN relaxation and search for lower states, in the DFT code, 3 runs (300 atoms): 109 to 185 s each on 16 vCPUs (AMD EPYC)."]}